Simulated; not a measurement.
{"property": "nucleation of a metal on a surface: a small cluster, flat against heaped", "metal": "Au", "atoms": 2, "substrate": "Si(111), with one CH₃ on each top Si atom", "series": ["Au clusters on Si(111), with one CH₃ on each top Si atom, by the number of atoms", "Clusters of 2 atoms on Si(111), with one CH₃ on each top Si atom, by the metal", "Clusters of 2 Au atoms, by the substrate"], "slab": "The slab was cut from the bulk crystal, with 3 bilayers and an H-capped back. The lowest bilayer and its H are held. Its cell has 99 atoms. A cluster on top may be only metastable, and bindings can't be compared between metals here.", "method": "Plane-wave PAW DFT, with a dipole correction, a 2×2 k-mesh and 0.03 eV of Gaussian smearing, from which the energies are extrapolated to none. r²SCAN+rVV10 (cutoff 510 eV) chose the structures. PBEsol (510 eV) and rev-vdW-DF2 (510 eV) relaxed those again wherever they give a value, with no wider search. All are on r²SCAN+rVV10's lattice. HSE06+D3(BJ) (510 eV) gives single points on r²SCAN+rVV10's structures. In the DFT code each final energy had a search for lower electronic states with collinear spins, which doesn't try every magnetic order. There is no spin–orbit, zero-point or thermal term, and no vibrations were calculated. The free atom is in each method's lowest state, which needn't be the real atom's.", "search": "The learned potentials PET-MAD-S v1.6.0 and PET-OMat-S v1.0.0 (with D3) and a third one relaxed 406 random, grown and altered starts, some of them as deep as the lone adatom, and any that split or came within 4.3 Å of its periodic image was dropped. r²SCAN+rVV10 at 450 eV on a 1×1 k-mesh shifted off Γ began to relax 20 of their low structures, and went on with 11, of which 2 had the full settings. A potential also chose some of the relaxations' steps, but every structure here ends on DFT's own forces (at most 0.06 eV/Å, or 0.08 in the other relaxed methods). rev-vdW-DF2's values for the lone adatom are from another structure, which another search had chosen, and which is 0.17 eV lower in that method. The lone adatom was relaxed from a structure that another search had found.", "definitions": "A cluster is heaped if an atom sits on top of others, or stands over 1.2 Å above one and clearly further from the slab, so an upright one counts. Any other is called flat, and can be tilted, puckered or even three-dimensional. Either may be a saddle. One under which a bond of the slab has parted counts apart, as reacted. Reactions, alloying and defects weren't searched for. But for their difference, the energies are of the lower of flat and heaped, and a positive binding is a gain.", "known_errors": "This method missed our own marks against measurements. In r²SCAN+rVV10, dimers' binding on metals had a median error of 47% (0.09 eV; always guessing the measured median gives 34%), too strong in 6 of 14, with the right sign in 10 of 11 changes over 0.1 eV. Lone atoms' binding, nearly all on metals, had a median error of 26% (0.53 eV; always guessing the measured median gives 15%), too strong in 21 of 26, with the right sign in 48 of 62 changes over 0.1 eV. Whether the flat cluster of six is the lower gave the observed wetting in 50 of 59 pairs, and wrongly said 'wets' in 9 and 'does not wet' in 0, while guessing that metals alone are wetted gets 50. No nitride, silica or passivated face was among these. A search of twice the effort from another seed, on 25 random pairs of this sort, ended over 0.1 eV lower for 8 of 129 structures and as much higher for 1 (by at most 1.2 eV, or 11% of that one's binding against free atoms). It found 6 forms that the first hadn't, and missed 3. With a denser mesh (and a metal one layer thicker) or a wider sheet, the binding per atom of 12 clusters of four against free atoms moved by at most 0.09 eV (2%). Heaped less flat moved by at most 0.11 eV (10% of its mean size), but for one case whose new search missed the lowest heap, by 2.0 eV.", "doubts": ["Some of these results are doubtful; see the notes after them."], "energies_eV": {"binding per atom, against lone adatoms": {"r²SCAN+rVV10": 1.0, "PBEsol": 0.47, "rev-vdW-DF2": 1.08, "HSE06+D3(BJ)": 1.03}, "binding of the last atom, against a lone adatom": {"r²SCAN+rVV10": 2.0, "PBEsol": 0.95, "rev-vdW-DF2": 2.16, "HSE06+D3(BJ)": 2.06}, "energy per atom over the bulk metal": {"r²SCAN+rVV10": 2.17, "PBEsol": 2.04, "rev-vdW-DF2": 1.86}, "binding per atom, against free atoms": {"r²SCAN+rVV10": 1.65, "PBEsol": 1.7, "rev-vdW-DF2": 1.51, "HSE06+D3(BJ)": 1.45}}, "agreement_on_the_sign": {"binding per atom, against lone adatoms": "all 4 methods agree"}, "forms_not_found": {"flat": "Of the flat structures that r²SCAN+rVV10 followed, 2 reacted with the surface and 7 became heaped."}, "structures_in_r²SCAN+rVV10": {"surface_cell_ang": [[11.53, 0.0], [-5.77, 9.99]], "heaped": {"shape": "a line", "raised_atoms": 1, "distances_between_neighbours_ang": [2.47], "each_atom's_nearest_in_the_slab_ang": ["H 4.13", "H 1.98, C 2.43"], "heights_over_the_clean_slab's_highest_atom_but_H_ang": [4.28, 2.08], "largest_move_of_a_slab_atom_but_H_ang": 0.08, "bader_charge_e": -0.12, "atoms'_Hirshfeld_moments_muB": [0.0, 0.0], "moment_of_the_cell_muB": 0.0, "highest_filled_and_lowest_empty_level_on_the_mesh_from_the_vacuum_eV": [-4.68, -3.45], "binding_within_the_cluster_lifted_off_and_frozen_eV": 2.47, "binding_of_that_frozen_cluster_to_the_slab_eV": 0.84, "distance_to_its_periodic_image_ang": 10.7, "atoms_from_its_middle_ang": ["Au 0.46 0.32 1.10", "Au -0.46 -0.32 -1.10"], "nearest_slab_atoms_ang": ["H -0.43 -1.05 -2.94", "H -1.91 0.07 -2.90", "C -1.50 -0.89 -3.22", "H -0.11 1.70 -2.75", "H -2.12 -1.71 -2.85", "H 2.02 0.06 -2.77", "H 1.84 -1.69 -2.77"]}}, "states_in_HSE06+D3(BJ)": {"heaped": {"moment_of_the_cell_muB": 0.0, "highest_filled_and_lowest_empty_level_on_the_mesh_from_the_vacuum_eV": [-4.9, -3.24]}, "clean slab": {"band_edges_from_the_vacuum_on_a_3x3_mesh_through_Gamma_eV": [-4.23, -2.56]}}, "lone_adatom": {"binding_against_the_free_atom_eV": {"r²SCAN+rVV10": 0.65, "PBEsol": 1.22, "rev-vdW-DF2": 0.43, "HSE06+D3(BJ)": 0.42}, "in_r²SCAN+rVV10": {"each_atom's_nearest_in_the_slab_ang": ["Si 2.42, Si 2.42, Si 2.42, Si 2.49, Si 2.50, Si 2.50"], "heights_over_the_clean_slab's_highest_atom_but_H_ang": [-2.79], "largest_move_of_a_slab_atom_but_H_ang": 0.2, "atoms'_Hirshfeld_moments_muB": [0.0], "moment_of_the_cell_muB": 0.4, "work_function_eV": 2.78}}, "free_atom's_unpaired_electrons": {"r²SCAN+rVV10": 1.0, "PBEsol": 1.0, "rev-vdW-DF2": 1.0, "HSE06+D3(BJ)": 1.0}, "bulk_metal_cohesive_energy_eV": {"r²SCAN+rVV10": 3.82, "PBEsol": 3.73, "rev-vdW-DF2": 3.37}, "clean_slab_in_r²SCAN+rVV10": {"band_edges_from_the_vacuum_on_a_3x3_mesh_through_Gamma_eV": [-3.96, -2.72]}, "notes_on_the_results": {"doubts": ["The lone adatom lies 2.8 Å below the slab's highest atom but H, and so in the surface or a hollow of it.", "In r²SCAN+rVV10 the lone adatom has sunk into the surface, while 2 of the 2 atoms of the cluster that the energies use lie over 1.5 Å higher. So its bindings against lone adatoms include the cost of bringing those up, and don't say how atoms bind when they meet on top of the surface.", "The lone adatom is only metastable. A separate search found one that stretches or opens a bond of the surface, and is more strongly bound by 0.81 eV in PBEsol (40% of its binding), 1.14 eV in r²SCAN+rVV10 (64% of its binding) and 1.26 eV in rev-vdW-DF2 (75% of its binding)."]}, "run_times": ["relaxations with a learned potential, and not DFT, 5 runs (100 to 101 atoms): 1 to 12 s each on one shared H100.", "search for a cluster's structures on the learned potential PET-MAD-S v1.6.0, 2 runs (100 to 101 atoms): 161 to 414 s each on 8 vCPUs (Intel Xeon).", "search for a cluster's structures on the learned potential PET-OMat-S v1.0.0, 2 runs (100 to 101 atoms): 427 to 479 s each on 8 vCPUs (AMD EPYC, Intel Xeon).", "r²SCAN+rVV10 points of a first look at a cluster (first steps chosen on PET-MAD-S v1.6.0, corrected to them), in the DFT code, 5 runs (100 to 101 atoms): 63 to 139 s each on 8 vCPUs (AMD EPYC, Intel Xeon).", "r²SCAN+rVV10 points of a first look at a cluster (first steps chosen on PET-OMat-S v1.0.0, corrected to them), in the DFT code, 14 runs (100 to 101 atoms): 61 to 305 s each on 8 vCPUs (AMD EPYC, Intel Xeon).", "r²SCAN+rVV10 points of a first look at a cluster, in the DFT code, 4 runs (100 to 101 atoms): 56 to 173 s each on 8 vCPUs (AMD EPYC, Intel Xeon).", "r²SCAN+rVV10 points that relax a cluster (first steps chosen on PET-MAD-S v1.6.0, corrected to them), in the DFT code, 2 runs (100 to 101 atoms): 86 to 136 s each on 8 vCPUs (Intel Xeon).", "r²SCAN+rVV10 points that relax a cluster (first steps chosen on PET-OMat-S v1.0.0, corrected to them), in the DFT code, 11 runs (100 to 101 atoms): 38 to 302 s each on 8 vCPUs (AMD EPYC, AMD EPYC 9755, Intel Xeon).", "r²SCAN+rVV10 points that relax a cluster, in the DFT code (101 atoms): 27 s on 8 vCPUs (Intel Xeon).", "r²SCAN+rVV10 points that relax a cluster, with the search for lower states (first steps chosen on PET-OMat-S v1.0.0, corrected to them), in the DFT code, 3 runs (100 to 101 atoms): 158 to 567 s each on 16 vCPUs (AMD EPYC, Intel Xeon 6975P-C).", "search for a cluster's structures at the lone adatom's depth, on the learned potential PET-MAD-S v1.6.0 (101 atoms): 110 s on 16 vCPUs (Intel Xeon).", "search for a cluster's structures at the lone adatom's depth, on the learned potential PET-OMat-S v1.0.0 (101 atoms): 152 s on 16 vCPUs (Intel Xeon).", "r²SCAN+rVV10 points of a first look at a cluster (first steps chosen on PET-MAD-S v1.6.0, corrected to them), in the DFT code, 4 runs (101 atoms): 19 to 24 s each on one H100.", "r²SCAN+rVV10 points of a first look at a cluster (first steps chosen on PET-OMat-S v1.0.0, corrected to them), in the DFT code (101 atoms): 16 s on one H100.", "PBEsol points that relax a cluster, with the search for lower states (first steps chosen on PET-OMat-S v1.0.0, corrected to them), in the DFT code, 2 runs (100 to 101 atoms): 93 to 222 s each on 16 vCPUs (AMD EPYC, Intel Xeon 6975P-C).", "rev-vdW-DF2 points that relax a cluster, with the search for lower states (first steps chosen on PET-OMat-S v1.0.0, corrected to them), in the DFT code, 2 runs (100 to 101 atoms): 133 to 583 s each on 16 vCPUs (AMD EPYC, Intel Xeon).", "HSE06+D3(BJ) single point of a cluster on its slab, with the search for lower states, in the DFT code, 2 runs (100 to 101 atoms): 447 to 1,092 s each on 32 vCPUs (Intel Xeon).", "r²SCAN+rVV10 single points of a cluster lifted off its slab, with the search for lower states, in the DFT code (2 atoms): 52 s on 8 vCPUs (AMD EPYC 9755).", "r²SCAN+rVV10 relaxation of a clean slab (99 atoms): 93 s on 16 vCPUs (AMD EPYC).", "test of whether clusters break a slab's bonds, on the learned potential PET-MAD-S v1.6.0 (103 atoms): 209 s on 4 vCPUs (AMD EPYC).", "test of whether clusters break a slab's bonds, on the learned potential PET-OMat-S v1.0.0 (103 atoms): 262 s on 4 vCPUs (AMD EPYC).", "drawing of a cluster's random starts, 14 runs (100 to 105 atoms): 1 to 3 s each on 4 vCPUs (AMD EPYC, Intel Xeon).", "r²SCAN+rVV10 points that relax a cluster, with the search for lower states (first steps chosen on PET-MAD-S v1.6.0, corrected to them), in the DFT code (100 atoms): 510 s on 16 vCPUs (Intel Xeon).", "PBEsol relaxation of a clean slab, 2 runs (99 atoms): 16 to 75 s each on 16 vCPUs (AMD EPYC).", "rev-vdW-DF2 relaxation of a clean slab, 2 runs (99 atoms): 27 to 80 s each on 16 vCPUs (AMD EPYC).", "r²SCAN+rVV10 points that relax a cluster, with the search for lower states, in the DFT code (100 atoms): 21 s on one H100.", "PBEsol points that relax a cluster, with the search for lower states, in the DFT code (100 atoms): 32 s on one H100.", "rev-vdW-DF2 points that relax a cluster, with the search for lower states, in the DFT code (100 atoms): 53 s on one H100.", "HSE06+D3(BJ) single point of a cluster on its slab, with the search for lower states, in the DFT code (100 atoms): 41 s on one H100.", "r²SCAN+rVV10 single point of a clean slab, with the search for lower states, in the DFT code (99 atoms): 90 s on 16 vCPUs (AMD EPYC).", "r²SCAN+rVV10 states of a free atom in the DFT code (1 atoms): 33 s on 8 vCPUs (AMD EPYC).", "r²SCAN+rVV10 relaxation of a bulk metal in the DFT code (1 atoms): 11 s on 8 vCPUs (AMD EPYC).", "r²SCAN+rVV10 single point of a clean slab, for its band edges, in the DFT code (99 atoms): 9 s on one H200.", "PBEsol single point of a clean slab, with the search for lower states, in the DFT code (99 atoms): 69 s on 16 vCPUs (AMD EPYC).", "PBEsol states of a free atom in the DFT code (1 atoms): 11 s on 8 vCPUs (AMD EPYC).", "PBEsol relaxation of a bulk metal in the DFT code (1 atoms): 8 s on 8 vCPUs (AMD EPYC).", "rev-vdW-DF2 single point of a clean slab, with the search for lower states, in the DFT code (99 atoms): 63 s on 16 vCPUs (AMD EPYC).", "rev-vdW-DF2 states of a free atom in the DFT code (1 atoms): 26 s on 8 vCPUs (AMD EPYC).", "rev-vdW-DF2 relaxation of a bulk metal in the DFT code (1 atoms): 9 s on 8 vCPUs (AMD EPYC).", "HSE06+D3(BJ) single point of a clean slab, with the search for lower states, in the DFT code (99 atoms): 29 s on one H100.", "HSE06+D3(BJ) states of a free atom in the DFT code (1 atoms): 36 s on 8 vCPUs (AMD EPYC).", "HSE06+D3(BJ) single point of a clean slab, for its band edges, in the DFT code (99 atoms): 12 s on one H200."]}